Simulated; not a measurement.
{"property": "binding of a point defect to a dislocation", "host": "Ta", "host_structure": "bcc", "dislocation": "⟨100⟩ edge dislocation", "burgers_vector": "⟨100⟩, 3.28 Å long", "line": "⟨011⟩", "glide_plane": "{011}", "defect": "Bi in place of Ta", "series": ["Substitutes for Ta, and its vacancy, at the ⟨100⟩ edge dislocation in Ta, by defect", "Bi in place of Ta at the dislocations of Ta, by dislocation", "Substitutional Bi at the ⟨100⟩ edge dislocation in bcc elements, by host"], "definition": "The defect's energy in the perfect crystal less that at its best place found at the core, each over the same cell without it, so that a positive value means attraction. The defect is defined by the atoms added and removed, and may take any shape.", "cell": "A periodic cell of 408 atoms, 9.3 Å long along the line, has two straight dislocations of opposite sign. Each lies 19 Å from the nearest other, and the cell was strained to cancel its mean normal stresses across the line, which leaves shear stresses of up to 0.1 GPa. One dislocation takes the defect.", "method": "Plane-wave PAW DFT in our DFT code, at 0 K, with no vibrations or spin–orbit coupling. Every run has a cutoff of 330 eV (the middle of its fade, and below the program's default for many elements), with our DFT code's larger frozen core for Ta, and Gaussian smearing of 0.25 eV. PBEsol relaxed the structures, at its own lattice. The values in r²SCAN and RPBE are single points on those, scaled to each one's own volume. Each supercell's energy follows our DFT code's search for lower electronic states, magnetic ones included. The reference is a perfect supercell of 252 atoms with the same length along the line. Forces are under 0.02 eV/Å, with the atoms over 11 Å across the line from the defect held, on a 1×1×2 k-mesh that is shifted by a quarter step. Half-shifted meshes of 2×2×7 and 3×3×7 in the two cells, run from the same moments with no new search, change PBEsol's binding by +0.00 eV, which is added to each method's value. They also decide between places within 0.08 eV.", "search": "At the core the learned potential PET-MAD made 47 relaxations, from unlike sites and from random leaps. DFT relaxed 4 structures: the lowest of those and some sites picked for their strain or bonding. The perfect crystal was searched likewise, with 1 in DFT.", "known_errors": "This kind of calculation narrowly missed its check against measurements. r²SCAN gave 9 of 13 bindings within a factor of 1.5 (median error 18%), while H in Al, N in Fe, O in Ta and Ag in Al were 36 to 70% too weak. Differences between like cases had 13 of 16 signs right, but a median error of 53%, where 50% was allowed. That covers only the hosts Al, Fe, Ni, Cu, Ag, Ta and W. In a test with embedded-atom potentials, this cell bound a vacancy 25% more strongly in W and 1% more strongly in Fe than a cell over twice as wide. In 5 DFT repeats, a line at least half as long again changed the binding by 0.015 eV (3%) on average. In 11 random cases, a search twice as wide and from another seed changed none by over 0.03 eV (3%). On nine bindings in Al, Cu, Mo and W, eight of them in smaller cells, r²SCAN in VASP differed by 0.012 eV (2%) on average, and by at most 0.035 eV (9%). On 27 in Al, Nb and Ta it differed by 0.029 eV (4%) on average, and most for Fe, whose moments differed too: by 0.12 eV (14%) in Ta, and by 0.23 eV in Nb, where our DFT code found no binding. In 58 tests of r²SCAN, PBEsol and RPBE on small cells, these settings gave forces within 0.5% of those at 600 eV with the default cores.", "binding_energy_eV": {"PBEsol": 0.79, "r²SCAN": 0.69, "RPBE": 0.81}, "agreement": "All find attraction. They span 0.12 eV, or 16% of their mean size.", "by_place": {"about": "PBEsol's binding at each unlike place that it relaxed, on the relaxations' mesh, plus the finer meshes' change of the best place's binding. So the other rows can be 0.1 eV off.", "columns": ["x from the core's middle (Å)", "y", "the clean site's volume (% over the crystal's)", "nearest atoms", "binding (eV)"], "rows": [[-1.6, 1.7, 15.1, "10 Ta at 2.78–3.42 Å", 0.79], [0.5, 1.7, 23.6, "9 Ta at 2.79–3.35 Å", 0.66], [0.3, -1.0, -9.6, "11 Ta at 2.78–3.28 Å", 0.18], [-13.6, -0.2, 0.0, "14 Ta at 2.94–3.32 Å", -0.06, "between the dislocations"]]}, "structures_in_PBEsol": {"about": "Of the main states. Atoms are given in Å from the guest, with z along the line, and at the core y normal to {011}. The crystal's nearest neighbours are 2.84 Å apart. A Löwdin charge depends on its basis, and suits only a comparison of the two places.", "clean_core": {"atoms_unlike_the_crystal's_by_common_neighbour_analysis_in_4.64_ang_of_line": {"other": 10}}, "at_the_core": {"ang_from_the_core's_middle": 2.4, "side": "away from the extra half-plane (stretched)", "clean_site's_Voronoi_volume_percent_over_the_crystal's": 15.1, "nearest_atoms": "10 Ta at 2.78–3.42 Å", "ang_off_its_site": 0.15, "host_atoms_that_moved_over_0.3_bonds": 0, "Lowdin_charge_e": -0.08, "moment_added_to_the_cell_muB": 0.0, "atoms": ["Bi 0.00 0.00 0.00", "Ta 0.60 -2.72 0.01", "Ta -1.70 2.32 0.00", "Ta 2.17 2.03 0.00", "Ta -2.06 0.14 -2.32", "Ta -2.05 0.14 2.33", "Ta 0.26 2.05 -2.33", "Ta 0.26 2.05 2.33", "Ta -2.37 -2.25 0.01", "Ta -0.82 -2.34 -2.34", "Ta -0.82 -2.35 2.35", "Ta 2.26 -0.17 -2.81", "Ta 2.25 -0.17 2.83", "Ta -3.72 0.20 0.00", "Ta 2.01 -2.83 -2.30", "Ta 2.02 -2.83 2.30"]}, "in_the_perfect_crystal": {"nearest_atoms": "14 Ta at 2.94–3.30 Å", "ang_off_its_site": 0.0, "host_atoms_that_moved_over_0.3_bonds": 0, "Lowdin_charge_e": -0.01, "moment_added_to_the_cell_muB": 0.0, "atoms": ["Bi 0.00 0.00 0.00", "Ta 1.70 0.00 -2.40", "Ta -1.70 -0.01 2.40", "Ta -1.70 0.00 -2.41", "Ta 1.70 0.00 2.41", "Ta -1.71 -2.41 0.00", "Ta 1.71 2.41 0.00", "Ta -1.71 2.42 -0.01", "Ta 1.71 -2.42 0.01", "Ta -3.30 0.00 0.00", "Ta 0.00 2.34 2.33", "Ta 0.00 -2.34 -2.33", "Ta 3.30 0.00 0.00", "Ta 0.00 2.34 -2.33", "Ta 0.00 -2.34 2.33"]}}, "run_times": ["PBEsol relaxation of the host alone in the dipole's cell, with a search for lower electronic states, in our DFT code (408 atoms): 94 s on one H100.", "a search of a defect's sites and shapes, with the learned potential PET-MAD, 2 runs (252 to 408 atoms): 110 to 126 s each on 16 vCPUs (AMD EPYC, Intel Xeon).", "PBEsol relaxation of the defect in the dipole's cell, with a search for lower electronic states, in our DFT code, 4 runs (408 atoms): 85 to 124 s each on one H100.", "PBEsol single point of the host alone in the dipole's cell, on a finer mesh, in our DFT code (408 atoms): 31 s on one H100.", "PBEsol single point of the defect in the dipole's cell, on a finer mesh, in our DFT code (408 atoms): 32 s on one H100.", "r²SCAN single point of the defect in the dipole's cell, with a search for lower electronic states, in our DFT code (408 atoms): 131 s on one H100.", "r²SCAN single point of the host alone in the dipole's cell, with a search for lower electronic states, in our DFT code (408 atoms): 131 s on one H100.", "RPBE single point of the defect in the dipole's cell, with a search for lower electronic states, in our DFT code (408 atoms): 68 s on one H100.", "RPBE single point of the host alone in the dipole's cell, with a search for lower electronic states, in our DFT code (408 atoms): 87 s on one H100.", "PBEsol relaxation of the host alone in the perfect supercell, with a search for lower electronic states, in our DFT code (252 atoms): 33 s on one H100.", "PBEsol relaxation of the defect in the perfect supercell, with a search for lower electronic states, in our DFT code (252 atoms): 42 s on one H100.", "PBEsol single point of the host alone in the perfect supercell, on a finer mesh, in our DFT code (252 atoms): 27 s on one H100.", "PBEsol single point of the defect in the perfect supercell, on a finer mesh, in our DFT code (252 atoms): 26 s on one H100.", "r²SCAN single point of the defect in the perfect supercell, with a search for lower electronic states, in our DFT code (252 atoms): 59 s on one H100.", "r²SCAN single point of the host alone in the perfect supercell, with a search for lower electronic states, in our DFT code (252 atoms): 57 s on one H100.", "RPBE single point of the defect in the perfect supercell, with a search for lower electronic states, in our DFT code (252 atoms): 32 s on one H100.", "RPBE single point of the host alone in the perfect supercell, with a search for lower electronic states, in our DFT code (252 atoms): 38 s on one H100."]}